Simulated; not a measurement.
{"property": "segregation of a dopant, solute or vacancy to a planar fault", "host": "ZnSe", "host_structure": "zinc-blende", "fault": "coherent twin boundary on (1 1 1)", "guest": "Ca on a site of Zn, neutral", "series": ["Guests on sites of Zn at the coherent twin boundary on (1 1 1) in zinc-blende ZnSe"], "definition": "A segregation energy is that of the cell with the guest at a site, less that with it at the reference, 7.8 Å from the fault's middle. A negative one means that the fault binds the guest. The twin is a rotated one, which keeps the crystal's polarity. The record is for this charge alone, which needn't be the stable one.", "method": "r²SCAN, with plane waves and PAW, in a fixed periodic cell of 240 sites, in which the faults lie 16 Å apart and the guest 13.9 Å from its images. The learned potential PET-MAD, which knows no charge, relaxed 20 starts, with the guest or its neighbours pushed off each site. r²SCAN relaxed every atom, from each ideal site, shaken and without symmetry. The plane waves faded out smoothly about a cutoff of 450 eV, with Gaussian smearing of 0.01 eV, and energies are taken to zero width. The k-mesh was 2×2×1, shifted off Γ. The DFT code's search for lower electronic states ran on each final structure, and included magnetic ones. HSE06 and PBEsol repeated the main sites as single points on r²SCAN's structures, at 300 and 300 eV. The structures were scaled by 0.994 for PBEsol, which brings the pure host to that functional's own volume. There is no spin–orbit coupling, and no vibration or temperature. Neighbours are listed out to 2.99 Å, or to 1.22 times the nearest one's distance if that is more.", "known_errors": "No segregation energy has been checked against a measurement. Wider or longer cells moved ten guests' energies by 0.003 eV (3%) on average, and at most by 0.019. A search with about three times the starts, and harder shakes, changed one of 32 cases drawn at random by over 0.01 eV: an interstitial H, by 0.08. None of those guests had a lone pair.", "segregation_energy_on_the_site_nearest_the_fault's_middle_eV": {"r2SCAN": -0.032, "HSE06": -0.028, "PBEsol": -0.032}, "agreement": "The methods agree on the sign. They span 0.004, or 13% of their mean size.", "lowest_site_near_the_fault": {"height_ang": 2.05, "segregation_energy_eV": {"r2SCAN": -0.065, "HSE06": -0.058, "PBEsol": -0.061}}, "sites": [{"height_ang": -1.23, "segregation_energy_eV": {"r2SCAN": -0.032, "HSE06": -0.028, "PBEsol": -0.032}, "r2SCAN": {"without_the_guest": {"stacking": "hexagonal", "neighbours_ang": "4 Se at 2.456", "bader_charge_e": 0.84}, "neighbours_ang": "4 Se at 2.744", "move_off_the_site_ang": 0.03, "bader_charge_e": 1.48, "gap_on_a_mesh_that_misses_the_band_edges_eV": 2.56}}, {"height_ang": 2.05, "segregation_energy_eV": {"r2SCAN": -0.065, "HSE06": -0.058, "PBEsol": -0.061}, "r2SCAN": {"without_the_guest": {"stacking": "cubic", "neighbours_ang": "4 Se at 2.454", "bader_charge_e": 0.84}, "neighbours_ang": "3 Se at 2.743, 1 Se at 2.769", "move_off_the_site_ang": 0.09, "bader_charge_e": 1.48, "gap_on_a_mesh_that_misses_the_band_edges_eV": 2.56}}, {"height_ang": -4.51, "segregation_energy_eV": {"r2SCAN": 0.002}, "r2SCAN": {"without_the_guest": {"stacking": "cubic", "neighbours_ang": "4 Se at 2.454", "bader_charge_e": 0.84}, "neighbours_ang": "4 Se at 2.741", "move_off_the_site_ang": 0.01, "bader_charge_e": 1.48, "gap_on_a_mesh_that_misses_the_band_edges_eV": 2.56}}, {"height_ang": 5.32, "segregation_energy_eV": {"r2SCAN": -0.001}, "r2SCAN": {"without_the_guest": {"stacking": "cubic", "neighbours_ang": "4 Se at 2.454", "bader_charge_e": 0.84}, "neighbours_ang": "4 Se at 2.742", "move_off_the_site_ang": 0.02, "bader_charge_e": 1.48, "gap_on_a_mesh_that_misses_the_band_edges_eV": 2.56}}, {"height_ang": -7.78, "role": "the reference", "stands_at_eV": 0.0, "r2SCAN": {"without_the_guest": {"stacking": "cubic", "neighbours_ang": "4 Se at 2.454", "bader_charge_e": 0.84}, "neighbours_ang": "4 Se at 2.742", "move_off_the_site_ang": 0.02, "bader_charge_e": 1.48, "gap_on_a_mesh_that_misses_the_band_edges_eV": 2.56}}], "change_in_the_fault's_energy_for_each_percent_of_those_sites_mJ_per_m2": {"about": "It's an estimate for dilute guests spread at random, with no segregation. One part sums the energies on the 3 atomic planes of Zn nearest the fault, and is uncertain by about 0.2, from the reference alone. The other is from the fault's own stress, as each per cent changes the lattice by +0.153%, taken as alike along all axes.", "r2SCAN": -0.9, "its_parts": {"from_the_sites": -1.1, "from_the_lattice": 0.2}}, "relaxation_volume_at_the_reference_from_the_cell's_pressure_r2SCAN_ang3": 20.9, "clean_fault_r2SCAN": {"energy_mJ_per_m2": 9.2, "expansion_along_the_normal_ang": 0.012, "volume_for_each_site_ang3": 22.76}, "perfect_crystal_r2SCAN": {"space_group": "F-43m (216)", "unstrained_cell_to_which_the_indices_refer": {"a_ang": 5.667, "b_ang": 5.667, "c_ang": 5.667, "alpha": 90.0, "beta": 90.0, "gamma": 90.0}, "bulk_modulus_at_fixed_shape_and_sites_GPa": 65, "unstrained_gap_eV": 1.88}, "structures_r2SCAN": {"about": "The atoms are those nearest the guest, in Å from it, with z along the fault's normal.", "cell_ang": [[12.021, -6.94, 0.0], [0.0, 13.88, 0.0], [0.0, 0.0, 32.739]], "at_a_height_of_-1.23_ang": ["Ca 0.000 0.000 0.000", "Se 0.000 0.000 2.743", "Se 2.227 1.286 -0.956", "Se 0.000 -2.572 -0.956", "Se -2.227 1.286 -0.956", "Zn 2.056 3.528 -0.032", "Zn 4.083 0.016 -0.032", "Zn -2.027 -3.544 -0.032", "Zn 2.028 -3.544 -0.032", "Zn -4.083 0.016 -0.032", "Zn -2.055 3.528 -0.031", "Zn 2.046 1.181 3.335", "Zn 0.000 -2.362 3.335", "Zn -2.046 1.181 3.335", "Zn 2.050 1.183 -3.382", "Zn 0.000 -2.367 -3.382", "Zn -2.050 1.183 -3.382"], "at_the_reference": ["Ca 0.000 0.000 0.000", "Se 2.230 1.287 -0.943", "Se 0.001 -2.575 -0.943", "Se -2.230 1.287 -0.943", "Se 0.001 0.000 2.743", "Zn 2.050 3.530 -0.024", "Zn -2.033 -3.540 -0.023", "Zn -4.082 0.009 -0.023", "Zn -2.048 3.531 -0.023", "Zn 4.083 0.009 -0.023", "Zn 2.034 -3.540 -0.024", "Zn -2.043 -1.181 3.336", "Zn 2.045 -1.180 3.336", "Zn 0.001 2.360 3.336", "Zn -2.050 1.183 -3.369", "Zn 2.051 1.183 -3.369", "Zn 0.001 -2.368 -3.369"]}, "run_times": ["r²SCAN relaxation of the perfect crystal, in the DFT code (2 atoms): 9 s on 8 vCPUs (AMD EPYC).", "r²SCAN relaxation of a fault, with single points of it and of the perfect crystal, in the DFT code (20 atoms): 309 s on 16 vCPUs (Intel Xeon).", "a search of a guest's sites and forms on the learned potential PET-MAD (240 atoms): 124 s on 16 vCPUs (AMD EPYC).", "r²SCAN runs of the wide cell without a guest, in the DFT code, 2 runs (240 atoms): 54 to 770 s each on 16 vCPUs (AMD EPYC, Intel Xeon).", "r²SCAN relaxation and single point of a guest at one site, in the DFT code, 5 runs (240 atoms): 886 to 1,253 s each on 16 vCPUs (AMD EPYC, Intel Xeon).", "HSE06 single points on r²SCAN's structures, in the DFT code (240 atoms): 99 s on one H100.", "PBEsol search for the perfect crystal's volume, in the DFT code (2 atoms): 4 s on 8 vCPUs (AMD EPYC).", "PBEsol single points on r²SCAN's structures, in the DFT code, 3 runs (240 atoms): 291 to 423 s each on 16 vCPUs (AMD EPYC, Intel Xeon)."]}